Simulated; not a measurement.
{"title": "B dissolved in β-W, between its sites and at its vacancies", "series": ["B in elemental metals, at vacancies", "B in elemental metals, between the sites", "Light impurities in β-W, at vacancies", "Light impurities in β-W, between the sites"], "method": "Plane-wave PAW DFT in VASP 6.6.1, in a neutral periodic cell of the ideal crystal, of fixed size, with no spin–orbit coupling. The supercells have no spin, though PBEsol tested the guest's main structures for a moment. The learned potentials PET-OMat-S 1.0 and PET-MAD-S 1.6 proposed structures and shaped the optimiser's steps, and give none of the values. r²SCAN relaxed them with quicker settings: a coarse 2×2×2 k-mesh, a smearing of 0.2 eV, a cutoff of 400 eV, and softer PAW datasets, some with fewer semicore shells. Those also gave the guest's force constants, by central differences with the host held still. Its final energies are single points at 500 eV, with the recommended or harder datasets, on a 4×4×4 mesh in the coarse mesh's density (Harris's energy), extrapolated from a smearing of 0.1 eV to none. For those each structure was given any symmetry that it had within 0.1 Å, and stretched to those datasets' lattice, which was relaxed at 800 eV. r²SCAN+rVV10, PBEsol and RPBE gave single points at those structures on the coarse mesh, stretched to each one's own lattice (for r²SCAN+rVV10 only to first order, by the pressure), and take r²SCAN's correction for the mesh and its force constants. Each relaxed its own gases and elements.", "search": "Each potential relaxed the guest from starts all over the crystal and within 2.8 Å of each vacancy, and shook the lowest forms. r²SCAN screened the unlike low ones by single points, and relaxed the likeliest. A lower form can be missed, and the guest meets no other defect or guest. Twenty random cases were searched again, harder and from another seed but with the same potentials. They gave no lower interstitial, and one trap that was 0.04 eV lower. ", "definitions": "A solution energy is that of putting one guest atom in the crystal, in the lowest form found, and is positive where that costs energy. It's static unless it has the zero-point energies, of the guest and the gas alone. At a vacancy the guest may take the empty site or lie beside it, and the removed atom joins the host. A binding energy is that gained when an interstitial guest meets a vacancy that is already there. A solubility is the guests per host atom in equilibrium with 1 bar of each named gas, for an ideal gas and guests that don't meet. Above about −2 it only says how far the guest's activity must fall for the solution to be dilute, and any compound that the guest forms with the host would cap it. Values at a temperature count the guest's own harmonic vibrations and its equivalent places, but not the host's vibrations, expansion, melting or changes of phase, which can be worth a decade or two. A relaxation volume is the defect's swelling of the crystal at a fixed shape: the rise in the cell's pressure times its volume, over the bulk modulus for an even scaling of the perfect crystal. A free crystal's can differ much where the crystal is anisotropic or its atoms shift under pressure, and a small one even in sign. The strain energy is roughly what the even swelling would release, and hasn't been taken off.", "known_errors": "The main method was set against measurements of B, C, N or O in metals, few of which are the metals of chips: 4 heats of solution were off by 35% on average (0.32 eV, at worst 0.76, and 1 too high), and their changes between hosts by 29%, with the right sign in 3 of the 3 large ones; 3 heats of solution under −2 eV were off by 3% on average (0.18 eV, at worst 0.25, and 2 too high), and their changes between hosts by 15%, with the right sign in 2 of the 2 large ones; 3 solubilities were off by 1.6 decades on average (at worst 1.6, and 1 too high). That missed our marks for the heats of solution. Any other quantity here is unchecked. In tests, a still finer mesh moved solution and binding energies by up to 0.07 eV (6%) in eight cases, harder datasets at 600 eV by up to 0.04 eV (1%) in six, and a self-consistent density moved five solution energies by up to 0.03 eV (1%). Seventeen metals' vacancies were within 3% of a second program's. The fine mesh's own correction can be 0.6 eV (20 to 60%), so the other methods, which borrow it, aren't wholly independent. The cell's size wasn't tested. Relaxation volumes come from the coarse mesh, and were up to 12% off for five interstitials, and probably about 20% for copper's vacancy, though one doubtful test gave 50%.", "host": {"name": "β-W", "structure": "A15 (the β phase)", "space_group": "Pm-3n (223)", "r²SCAN lattice constants, Å": [5.061, 5.061, 5.061], "r²SCAN bulk modulus, under a uniform stretch with no relaxation, GPa": 316, "supercell": "128 sites, about 14 Å or more from their images"}, "forms": {"as an interstitial": {"solution energy, eV": {"from α-rhombohedral B": {"static": {"r²SCAN": 1.89, "r²SCAN+rVV10": 1.91, "PBEsol": 1.81, "RPBE": 1.74}}, "from B₂H₆, leaving H₂": {"static": {"r²SCAN": 2.01, "r²SCAN+rVV10": 1.95, "PBEsol": 1.86, "RPBE": 1.88}, "with zero-point energies": {"r²SCAN": 1.69, "r²SCAN+rVV10": 1.63, "PBEsol": 1.55, "RPBE": 1.57}}}, "agreement": "r²SCAN, r²SCAN+rVV10, PBEsol and RPBE put the static solution energy from α-rhombohedral B from 1.74 to 1.91 eV, a spread of 9% of r²SCAN's value.", "log₁₀ of the solubility in this form": {"under B₂H₆ and H₂": {"100 °C": {"r²SCAN": -19.1, "r²SCAN+rVV10": -18.2, "PBEsol": -17.1, "RPBE": -17.4}, "400 °C": {"r²SCAN": -8.1, "r²SCAN+rVV10": -7.6, "PBEsol": -7.0, "RPBE": -7.1}, "800 °C": {"r²SCAN": -2.8, "r²SCAN+rVV10": -2.5, "PBEsol": -2.2, "RPBE": -2.3}}}, "r²SCAN's lowest form": {"form": "The guest lies 1.56 Å from the nearest site, which is one of W.", "guest's nearest atoms' distances, Å": {"W": [1.98, 1.98, 2.25, 2.25, 2.42, 2.48, 2.48]}, "guest's Bader charge, e": -1.0, "guest's Bader volume, Å³": 8.5, "quanta of the guest's vibrations, meV": [47, 71, 126], "relaxation volume, Å³": 8.4, "strain energy of the fixed cell, eV": 0.03, "atoms around the guest (x y z from it, Å)": "W -1.61 -0.98 -0.61; W 1.61 0.61 0.98; W -1.23 1.72 0.78; W 1.23 -0.78 -1.72; W 0.00 1.71 -1.71; W 1.26 -1.99 0.79; W -1.26 -0.79 1.99; W 1.30 3.09 0.82; W -1.30 -0.82 -3.09"}}, "at a vacancy": {"site": "W has 2 kinds of site, and its lowest vacancy found is on the Wyckoff site 6c with or without the guest.", "lone vacancy's formation energy, eV": {"r²SCAN": 3.78, "r²SCAN+rVV10": 3.92, "PBEsol": 3.84, "RPBE": 3.53}, "solution energy, with the making of the vacancy, eV": {"from α-rhombohedral B": {"static": {"r²SCAN": 2.5, "r²SCAN+rVV10": 2.55, "PBEsol": 2.35, "RPBE": 2.29}}, "from B₂H₆, leaving H₂": {"static": {"r²SCAN": 2.63, "r²SCAN+rVV10": 2.58, "PBEsol": 2.41, "RPBE": 2.43}, "with zero-point energies": {"r²SCAN": 2.25, "r²SCAN+rVV10": 2.21, "PBEsol": 2.04, "RPBE": 2.07}}}, "binding energy, eV": {"static": {"r²SCAN": 3.17, "r²SCAN+rVV10": 3.29, "PBEsol": 3.3, "RPBE": 2.98}, "with zero-point energies": {"r²SCAN": 3.22, "r²SCAN+rVV10": 3.35, "PBEsol": 3.36, "RPBE": 3.03}}, "agreement": "r²SCAN, r²SCAN+rVV10, PBEsol and RPBE put the static binding energy from 2.98 to 3.30 eV, a spread of 10% of r²SCAN's value.", "log₁₀ of the vacancies per host atom that would trap half of the guests": {"100 °C": {"r²SCAN": -43.3, "r²SCAN+rVV10": -44.9, "PBEsol": -45.1, "RPBE": -40.7}, "400 °C": {"r²SCAN": -24.0, "r²SCAN+rVV10": -25.0, "PBEsol": -25.0, "RPBE": -22.6}, "800 °C": {"r²SCAN": -15.1, "r²SCAN+rVV10": -15.7, "PBEsol": -15.8, "RPBE": -14.3}}, "log₁₀ of the solubility in this form, with vacancies in equilibrium": {"under B₂H₆ and H₂": {"100 °C": {"r²SCAN": -26.4, "r²SCAN+rVV10": -25.7, "PBEsol": -23.5, "RPBE": -23.9}, "400 °C": {"r²SCAN": -11.9, "r²SCAN+rVV10": -11.5, "PBEsol": -10.3, "RPBE": -10.5}, "800 °C": {"r²SCAN": -5.0, "r²SCAN+rVV10": -4.8, "PBEsol": -4.0, "RPBE": -4.1}}}, "in r²SCAN": {"form": "The guest lies 0.93 Å from the nearest site, which is one of W. Site with no atom of its own within 0.7 Å: W (0.9 Å from the guest).", "guest's nearest atoms' distances, Å": {"W": [2.33, 2.33, 2.37, 2.37, 2.53, 2.53, 2.95, 2.95]}, "guest's Bader charge, e": -0.81, "guest's Bader volume, Å³": 11.1, "quanta of the guest's vibrations, meV": [31, 47, 58], "relaxation volume, Å³": -5.2, "strain energy of the fixed cell, eV": 0.01, "atoms around the guest (x y z from it, Å)": "W 1.25 -1.86 -0.66; W -1.25 0.66 1.86; W 1.26 -0.63 1.91; W -1.26 -1.91 0.63; W -2.35 0.67 -0.66; W 2.35 0.66 -0.67; W 1.25 1.92 1.86; W -1.25 -1.86 -1.92; W -1.21 0.67 -3.13; W 1.21 3.13 -0.67"}}}, "run_times": ["a perfect crystal, relaxed in r²SCAN in VASP, 4 runs (1 to 12 atoms): 75 to 435 s each on 32 vCPUs (AMD EPYC, Intel Xeon).", "a perfect crystal, relaxed in PBEsol in VASP, 3 runs (1 to 12 atoms): 55 to 209 s each on 32 vCPUs (AMD EPYC, Intel Xeon).", "a perfect crystal, relaxed in RPBE in VASP, 3 runs (1 to 12 atoms): 168 to 324 s each on 32 vCPUs (AMD EPYC, Intel Xeon).", "a perfect crystal, relaxed in r²SCAN+rVV10 in VASP, 3 runs (1 to 12 atoms): 73 to 400 s each on 32 vCPUs (AMD EPYC, Intel Xeon).", "a reference gas, relaxed in r²SCAN in VASP, with its vibrations, 2 runs (2 to 8 atoms): 197 to 926 s each on 16 vCPUs (AMD EPYC).", "a reference gas, relaxed in PBEsol in VASP, with its vibrations, 2 runs (2 to 8 atoms): 195 to 347 s each on 16 vCPUs (AMD EPYC).", "a reference gas, relaxed in RPBE in VASP, with its vibrations, 2 runs (2 to 8 atoms): 90 to 338 s each on 16 vCPUs (AMD EPYC).", "a reference gas, relaxed in r²SCAN+rVV10 in VASP, with its vibrations, 2 runs (2 to 8 atoms): 550 to 2,376 s each on 16 vCPUs (AMD EPYC).", "single points in r²SCAN and r²SCAN+rVV10 in VASP, with Bader charges by critic2, and r²SCAN's levels on the fine mesh, 5 runs (127 to 129 atoms): 5,396 to 11,672 s each on 32 vCPUs (AMD EPYC, Intel Xeon).", "a PBEsol single point in VASP, on the coarse mesh, 5 runs (127 to 129 atoms): 1,456 to 2,574 s each on 16 vCPUs (AMD EPYC, Intel Xeon).", "a RPBE single point in VASP, on the coarse mesh, 5 runs (127 to 129 atoms): 1,771 to 2,618 s each on 16 vCPUs (AMD EPYC, Intel Xeon).", "a search for forms and paths with the learned potential PET-OMat-S 1.0, which only proposes structures (129 atoms): 246 s on 8 vCPUs (Intel Xeon).", "a search for forms and paths with the learned potential PET-MAD-S 1.6, which only proposes structures (129 atoms): 725 s on 8 vCPUs (Intel Xeon).", "the choice of the next runs, with any further paths from the learned potential PET-OMat-S 1.0, 3 runs: 2 to 3 s each on 4 vCPUs (AMD EPYC).", "a r²SCAN single point in VASP, to screen a proposed structure, 11 runs (127 to 129 atoms): 1,724 to 4,728 s each on 16 vCPUs (AMD EPYC, Intel Xeon).", "a r²SCAN relaxation in VASP, with the guest's force constants, 3 runs (128 to 129 atoms): 6,176 to 9,114 s each on 32 vCPUs (AMD EPYC, Intel Xeon).", "a r²SCAN search for a saddle in VASP, with the guest's force constants and a descent to its ends (129 atoms): 14,567 s on 32 vCPUs (AMD EPYC).", "PBEsol single points in VASP, with and without spin, 3 runs (128 to 129 atoms): 5,398 to 6,142 s each on 16 vCPUs (AMD EPYC, Intel Xeon).", "a search for single sites' forms with the learned potential PET-MAD-S 1.6, which only proposes structures (127 atoms): 372 s on 4 vCPUs (AMD EPYC).", "a search for single sites' forms with the learned potential PET-OMat-S 1.0, which only proposes structures (127 atoms): 322 s on 4 vCPUs (AMD EPYC).", "a r²SCAN relaxation in VASP, 2 runs (127 atoms): 3,703 to 4,200 s each on 32 vCPUs (AMD EPYC).", "a search for the guest's forms at a vacancy with the learned potential PET-OMat-S 1.0, which only proposes structures (128 atoms): 258 s on 8 vCPUs (AMD EPYC).", "a search for the guest's forms at a vacancy with the learned potential PET-MAD-S 1.6, which only proposes structures (128 atoms): 393 s on 8 vCPUs (AMD EPYC)."]}